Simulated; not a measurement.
{"property": "energy of slip along a plane", "host": "HfC", "host_structure": "rock-salt", "slip": "slip by 1/2[1 -1 0] on (1 1 0)", "series": ["The slip by 1/2[1 -1 0] on (1 1 0) in rock-salt crystals", "Slip in rock-salt HfC"], "definition": "It's the generalised stacking-fault energy: the excess over the perfect crystal, for each unit of area, as the crystal above a plane slips on that below. Its highest value is the unstable fault energy, and isn't a dislocation's Peierls barrier. On the straight path the atoms and the cell relax only along the normal. Its second half mirrors its first. No atom relaxes along the vector, and the plane keeps its smallest cell, so a lower route may exist.", "method": "r²SCAN, with plane waves and PAW, in a leaning periodic cell of 26 atoms with no vacuum, and one slip plane in its 21 Å. The learned potential PET-MAD mapped 121 shifts, up to 1.1 Å to either side of the straight path. It found no route over 4% lower, and r²SCAN's top fell by under 2% when it was shaken and freed sideways. The plane waves faded out smoothly about a cutoff of 390 eV, with Gaussian smearing of 0.2 eV, and energies are taken to zero width. It was relaxed on 10×7×2 (generalised) k-points, and its energy is on 17×12×2 (generalised). The DFT code's search for lower electronic states ran on each final structure, and included magnetic ones. PBEsol, RPBE and LDA repeated the highest points as single points on r²SCAN's structures, at 390, 390 and 390 eV. The structures were scaled by 0.993 for PBEsol, 1.008 for RPBE and 0.986 for LDA, which brings the pure host to that functional's own volume. There is no spin–orbit coupling, and no vibration or temperature. Neighbours are listed out to 2.83 Å, or to 1.22 times the nearest one's distance if that is more.", "known_errors": "The energy of slip hasn't been checked against measurements. Cells half as long again moved six curves' tops by 0.3% on average. A search on a wider grid, with about four times the points, found no lower unbroken path for any of 20 curves drawn at random.", "geometry_r2SCAN": {"vector_in_the_printed_cells_ang": [3.282, 0.0, 0.0], "its_length_ang": 3.282, "gap_between_the_atomic_planes_ang": 1.641}, "straight_path": {"highest_energy_mJ_per_m2": {"r2SCAN": 2322, "PBEsol": 2503, "RPBE": 2121, "LDA": 2606}, "agreement": "The methods agree on the sign. They span 485, or 20% of their mean size.", "its_share_of_the_vector": 0.5, "steepest_slope_r2SCAN_GPa": 23.58, "curve_r2SCAN": {"share_of_the_vector": [0.083, 0.167, 0.25, 0.333, 0.417, 0.5], "energy_mJ_per_m2": [308, 925, 1519, 1966, 2234, 2322], "restoring_stress_GPa": [19.82, 23.37, 19.43, 13.14, 6.48, 0.0], "expansion_along_the_normal_ang": [0.05, 0.14, 0.24, 0.32, 0.37, 0.39], "shortest_distance_across_the_plane_ang": ["C–Hf 2.19", "Hf–C 2.16", "Hf–C 2.15", "Hf–C 2.16", "Hf–C 2.17", "Hf–C 2.17"]}, "at_the_highest_point_r2SCAN": {"on_the_coarser_mesh_mJ_per_m2": 2342, "nearest_inequivalent_atoms": [{"element": "C", "height_ang": 1.06, "neighbours_ang": "1 Hf at 2.174, 2 Hf at 2.264, 2 Hf at 2.321", "bader_charge_e": -1.95}, {"element": "Hf", "height_ang": 1.09, "neighbours_ang": "1 C at 2.174, 2 C at 2.225, 2 C at 2.321", "bader_charge_e": 2.01}, {"element": "C", "height_ang": 2.59, "neighbours_ang": "2 Hf at 2.225, 2 Hf at 2.321, 2 Hf at 2.380", "bader_charge_e": -2.1}, {"element": "Hf", "height_ang": 2.62, "neighbours_ang": "2 C at 2.264, 2 C at 2.321, 2 C at 2.344", "bader_charge_e": 2.07}, {"element": "C", "height_ang": 4.29, "neighbours_ang": "2 Hf at 2.313, 2 Hf at 2.320, 2 Hf at 2.344", "bader_charge_e": -2.05}, {"element": "Hf", "height_ang": 4.31, "neighbours_ang": "2 C at 2.289, 2 C at 2.320, 2 C at 2.380", "bader_charge_e": 2.06}], "cell_ang": [[3.282, 0.0, 0.0], [0.0, 4.641, 0.0], [0.0, -2.32, 21.721]], "atoms_ang": ["Hf 1.641 2.320 0.875", "C 1.641 0.000 0.879", "Hf 0.000 0.000 2.506", "C 0.000 2.320 2.513", "Hf 1.641 2.320 4.158", "C 1.641 0.000 4.173", "Hf 0.000 0.000 5.768", "C 0.000 2.320 5.788", "Hf 1.641 2.320 7.462", "C 1.641 0.000 7.492", "Hf 0.000 0.000 8.995", "C 0.000 2.320 9.022", "Hf 0.000 2.320 11.196", "C 0.000 0.000 11.169", "Hf 1.641 0.000 12.729", "C 1.641 2.320 12.699", "Hf 0.000 2.320 14.423", "C 0.000 0.000 14.403", "Hf 1.641 0.000 16.033", "C 1.641 2.320 16.018", "Hf 0.000 2.320 17.685", "C 0.000 0.000 17.678", "Hf 1.641 0.000 19.316", "C 1.641 2.320 19.312", "Hf 0.000 2.320 20.956", "C 0.000 0.000 20.956"]}}, "perfect_crystal_r2SCAN": {"space_group": "Fm-3m (225)", "unstrained_cell_to_which_the_indices_refer": {"a_ang": 4.641, "b_ang": 4.641, "c_ang": 4.641, "alpha": 90.0, "beta": 90.0, "gamma": 90.0}, "bulk_modulus_at_fixed_shape_and_sites_GPa": 245, "atoms": [{"element": "Hf", "neighbours_ang": "6 C at 2.320", "bader_charge_e": 2.06}, {"element": "C", "neighbours_ang": "6 Hf at 2.320", "bader_charge_e": -2.06}]}, "run_times": ["r²SCAN relaxation of the perfect crystal, in the DFT code (2 atoms): 18 s on 8 vCPUs (AMD EPYC).", "a search of paths of slip on the learned potential PET-MAD (16 atoms): 31 s on 16 vCPUs (Intel Xeon).", "r²SCAN single points of the perfect crystal, in the DFT code (26 atoms): 553 s on 8 vCPUs (Intel Xeon).", "r²SCAN relaxations and single points along a slip, in the DFT code, 7 runs (26 atoms): 263 to 536 s each on 16 vCPUs (AMD EPYC, AMD EPYC 9755, Intel Xeon).", "PBEsol search for the perfect crystal's volume, in the DFT code (2 atoms): 9 s on 8 vCPUs (AMD EPYC 9755).", "PBEsol single points on r²SCAN's structures, in the DFT code (26 atoms): 182 s on 16 vCPUs (Intel Xeon 6975P-C).", "RPBE search for the perfect crystal's volume, in the DFT code (2 atoms): 9 s on 8 vCPUs (AMD EPYC 9755).", "RPBE single points on r²SCAN's structures, in the DFT code (26 atoms): 194 s on 16 vCPUs (Intel Xeon 6975P-C).", "LDA search for the perfect crystal's volume, in the DFT code (2 atoms): 8 s on 8 vCPUs (AMD EPYC 9755).", "LDA single points on r²SCAN's structures, in the DFT code (26 atoms): 184 s on 16 vCPUs (Intel Xeon 6975P-C)."]}